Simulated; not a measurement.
{"property": "how strain changes a point defect's energies", "host": "β-Ga2O3", "formula": "Ga2O3", "defect": "Sn on a site of Ga paired with a vacancy of O", "symbol": "Sn_Ga–v_O", "method": "Plane-wave PAW DFT, in a supercell of 170 sites with one k-point away from Γ, Gaussian smearing of 0.01 eV and no symmetry, at 0 K and without vibrations, dispersion or spin–orbit coupling. Each charge starts from its own lowest site, structure and spin, which a search of many sites, rebonded shapes and random moves had found in r²SCAN and HSE06, without strain and with an older build. HSE06 relaxed the atoms to 0.005 eV/Å without strain, and to 0.01 at each strain of the series. DD-r²SCAN and r²SCAN each moved the atoms again, without strain. Each method has its own lattice and elastic constants, and its cutoff's middle is 510 eV in HSE06, 570 eV in DD-r²SCAN and 570 eV in r²SCAN. DD-r²SCAN is a dielectric-dependent global hybrid on r²SCAN, whose 26.5% of exact exchange is the inverse of r²SCAN's optical permittivity. G₀W₀ gives only the slope of the host's gap, on r²SCAN's orbitals and lattice and among 4×2×2 k-points, and warned that its gap or screening isn't converged. Each relaxed cell was searched for lower electronic states. A strained one starts from the unstrained structure and magnetic order, so another form may come lower under strain. Dipoles come from the stress less the perfect supercell's, averaged over the defect's own symmetry. Charged formation energies have Kumagai and Oba's correction, with r²SCAN's static permittivity and its slope in the strain. Their dipoles take the band edge's own slope, in place of the program's estimated offset.", "known_error": "Against measurements, and as a share of their mean size, HSE06 missed the volumes of 12 dopants in Si, Ge, GaAs and diamond by 20% on average, the pressure shifts of 16 levels in Si, Ge, GaAs and InP by 19%, and the traceless dipoles of 6 defects in Si and diamond by 26%, with every clear sign right. Most of those levels' shifts are largely the band's own. No other host was checked, and so no oxide or nitride.", "definitions": "Strain and stress are positive in tension. The conventional cell's a lies along x and its b in the plane of x and y, and tensors are listed as xx, yy, zz, yz, xz and xy. The elastic dipole is minus the formation energy's slope in the strain, with the atoms' chemical potentials fixed. The relaxation volume is that energy's slope in the pressure, where 1 Å³ is 6.24 meV/GPa. It's the crystal's change of volume at a fixed number of sites. An atom's listed neighbours are only its nearest, and may leave out bonds that are over about a tenth longer. So these volumes and the series leave out the new site that a vacancy's atom may take elsewhere, which its formation volume and enthalpy would include. A charged defect's values depend on where its electrons go, and have the Fermi level tied to the valence band's top unless they name the conduction band. Where a strain splits either edge, dipoles and slopes take its mean, while the series takes the highest valence state and the lowest conduction one. Under biaxial strain the crystal is a film on the named plane with a free face, and under uniaxial stress a bar along the named direction with free sides, both by linear elasticity. The values hold only for the printed form and its copies under the host's symmetry. Any form on an unlike site or along an unlike bond wasn't strained, though it can lie close in energy and have slopes of the other sign.", "notes": ["By the search it can also take the charge +3, at which it wasn't strained."], "host_crystal": {"space_group": "C2/m", "a_b_c_Å": {"HSE06": [12.279, 3.042, 5.808], "DD-r²SCAN": [12.163, 3.017, 5.77], "r²SCAN": [12.256, 3.04, 5.809]}, "β_in_HSE06_degrees": 103.8, "volume_per_atom_Å3": {"HSE06": 10.53, "DD-r²SCAN": 10.28, "r²SCAN": 10.51}, "bulk_modulus_GPa": {"HSE06": 181, "DD-r²SCAN": 197, "r²SCAN": 181}, "elastic_constants_in_HSE06_GPa": {"C11": 246, "C12": 127, "C13": 135, "C15": -19, "C22": 357, "C23": 81, "C25": 14, "C33": 358, "C35": 8, "C44": 52, "C46": 18, "C55": 76, "C66": 99}, "band_gap_eV": {"HSE06": 4.19, "DD-r²SCAN": 5.74, "r²SCAN": 3.02}, "gap_under_pressure_meV_per_GPa": {"HSE06": 46.3, "DD-r²SCAN": 44.7, "r²SCAN": 45.0, "G₀W₀": 53.8}, "dipole_to_add_per_unit_charge_for_the_conduction_band_in_HSE06_eV": [8.4, 7.8, 9.0, 0.0, -0.6, 0.0]}, "states": [{"charge": 1, "net_spin_μB": 0, "structure_in_HSE06": {"point_group_within_0.1_Å": "m", "in_words": "One Sn has 3 O at 2.04 to 2.07 Å, and lies 0.43 Å from a site of Ga, which in the perfect crystal has 4 neighbours at a mean 1.84 Å. A site of O, which in the perfect crystal has 3 neighbours at a mean 1.91 Å, is empty, with 1 Sn at 1.41 Å and 2 Ga at 2.15 Å from its middle.", "nearest_atoms_Å": ["Sn 0.14 0.00 0.69", "O 1.30 -1.53 1.38", "O 1.30 1.53 1.39", "O -1.03 0.00 2.40", "Ga 0.26 -1.66 -2.00", "Ga 0.25 1.66 -2.00"]}, "Bader_charges_and_volumes_in_HSE06": "Sn +1.45 e and 19.1 Å³; the perfect host's Ga +2.01 e and 7.7 Å³; the perfect host's O -1.34 e and 12.4 Å³", "elastic_dipole_eV": {"HSE06": [0.2, 6.0, 1.4, 0.0, -0.1, 0.0], "DD-r²SCAN": [0.5, 6.3, 1.2, 0.0, 0.0, 0.0], "r²SCAN": [0.2, 5.8, 1.3, 0.0, -0.3, 0.0]}, "relaxation_volume_Å3": {"HSE06": 2.0, "DD-r²SCAN": 1.9, "r²SCAN": 1.8}, "relaxation_volume_with_the_Fermi_level_at_the_conduction_band_Å3": {"HSE06": 9.4, "DD-r²SCAN": 9.1, "r²SCAN": 9.1}, "slopes_of_the_formation_energy": {"meV_per_%_of_biaxial_strain": {"(0 0 1)": {"HSE06": -54, "DD-r²SCAN": -61, "r²SCAN": -51}}, "meV_per_%_of_strain_under_uniaxial_stress": {"[1 0 0]": {"HSE06": 21, "DD-r²SCAN": 17, "r²SCAN": 20}}}}], "agreement_of_the_methods": "Each of the defect's volumes and slopes has 3 methods. Of the 4 that aren't close to zero, they agree on every sign, and their range is a median 11% of the largest size.", "series_in_HSE06": {"hydrostatic_pressure": {"volume_change_%": [-1.5, 0.0, 1.5], "pressure_GPa": [2.8, 0.0, -2.63], "band_gap_eV": [4.316, 4.19, 4.065], "charge_+1": {"change_in_formation_energy_meV": [31, 0, -40], "the_same_at_the_conduction_band_meV": [157, 0, -165], "mean_distance_from_Sn_to_its_3_nearest_O_Å": [2.043, 2.049, 2.055], "mean_distance_from_an_empty_site_of_O_to_its_neighbours_Å": [1.884, 1.903, 1.923]}}, "biaxial_strain_on_(0 0 1)": {"strain_%": [-2.0, -1.0, 0.0, 1.0, 2.0], "stress_GPa": [-7.17, -3.62, 0.0, 3.62, 7.17], "volume_change_per_unit_strain": 1.39, "band_gap_eV": [4.386, 4.293, 4.19, 4.038, 3.861], "rise_of_the_valence_top_beyond_its_mean_slope_meV": [-2, -1, 0, 41, 98], "charge_+1": {"change_in_formation_energy_meV": [85, 48, 0, -20, -35], "the_same_at_the_conduction_band_meV": [281, 151, 0, -172, -364], "mean_distance_from_Sn_to_its_3_nearest_O_Å": [2.04, 2.044, 2.049, 2.055, 2.062], "mean_distance_from_an_empty_site_of_O_to_its_neighbours_Å": [1.881, 1.892, 1.903, 1.914, 1.925]}}, "uniaxial_stress_along_[1 0 0]": {"strain_%": [-1.0, 0.0, 1.0], "stress_GPa": [-1.6, 0.0, 1.59], "volume_change_per_unit_strain": 0.39, "band_gap_eV": [4.221, 4.19, 4.157], "charge_+1": {"change_in_formation_energy_meV": [-22, 0, 22], "the_same_at_the_conduction_band_meV": [9, 0, -11], "mean_distance_from_Sn_to_its_3_nearest_O_Å": [2.049, 2.049, 2.049], "mean_distance_from_an_empty_site_of_O_to_its_neighbours_Å": [1.909, 1.903, 1.897]}}}, "run_times": ["HSE06 relaxation and search for lower states of the perfect supercell, in the DFT code (170 atoms): 29 s on one H200.", "HSE06 relaxation and search for lower states, in the DFT code (169 atoms): 40 s on one H100.", "HSE06 relaxations and searches for lower states under strain of the perfect supercell, in the DFT code, 2 runs (170 atoms): 53 to 57 s each on one H200.", "HSE06 relaxations and searches for lower states under strain of the perfect supercell, in the DFT code (170 atoms): 91 s on one H100.", "HSE06 relaxations and searches for lower states under strain, in the DFT code (169 atoms): 189 s on one H100.", "DD-r²SCAN relaxation and search for lower states of the perfect supercell, in the DFT code (170 atoms): 42 s on one H200.", "DD-r²SCAN relaxation and search for lower states, in the DFT code (169 atoms): 41 s on one H100.", "r²SCAN relaxation and search for lower states of the perfect supercell, in the DFT code (170 atoms): 139 s on 8 vCPUs (AMD EPYC).", "r²SCAN relaxation and search for lower states, in the DFT code (169 atoms): 225 s on 8 vCPUs (Intel Xeon)."]}